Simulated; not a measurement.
{"formula": "V6Zn7", "space_group": "R-3m", "property": "Bader charges", "method": {"name": "r²SCAN, with Bader's analysis of the density", "program": "our DFT code", "known_error": "In our tests on over 100 crystals, our DFT code's and VASP's mean charges of an element differed by 0.01 e in the median, and by about 0.3 e at most, in perchlorates, where our DFT code's match a calculation with all the electrons."}, "notes": ["Sites are numbered by element in the order of the structure's list, and are given only where an element's atoms differ by 0.05 e or more.", "A Bader charge is not an oxidation state: in a salt it's usually smaller, and in an alloy it also counts how the atoms share the space.", "Our own script averages the atoms' charges, and gives any maximum of the density on a bond between two like atoms of a non-metal or metalloid to those atoms.", "Electrons between the atoms, as in an electride, count as an atom's unless the density has a maximum there.", "The remaining notes are on the crystal's structure and ground state.", "r²SCAN can give a metal moments that are too large, or that the real one lacks, and can choose the wrong order.", "r²SCAN's large moments on V made several metals' volumes over 5% too large in our tests."], "values": {"mean_charges_e": {"V": 0.58, "Zn": -0.5}, "charges_of_unlike_sites_e": {"V1": 0.66, "V2": 0.76, "V3": 0.33, "Zn1": -0.36, "Zn2": -0.52}, "mean_basin_volumes_Å3": {"V": 13.1, "Zn": 14.3}}, "structure": {"cell": {"a": 4.883, "c": 25.958}, "sites": [["V", "6c", 0, 0, 0.1661], ["V", "6c", 0, 0, 0.3533], ["V", "6c", 0, 0, 0.4592], ["Zn", "3a", 0, 0, 0], ["Zn", "18h", 0.1643, 0.8357, 0.7445]], "relaxed_in": "r²SCAN", "starting_structure": "a guess, made by putting other elements into another crystal's structure, and relaxing or resizing it with learned potentials"}, "ground_state": {"method": "r²SCAN", "program": "our DFT code", "energy_above_hull_meV_per_atom": 43, "magnetic_order": "antiferromagnetic"}, "run_times": {"this_property": ["Our DFT code, r²SCAN single point with Bader charges (26 atoms, 256 k-points, spin-polarised): 80 s on 16 vCPUs (AMD EPYC)."]}}